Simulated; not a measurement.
{"series": "Pairs of C on a site of O with a defect on a site of O in polar orthorhombic HfO2, at the charge +1", "what_changes": "the partner", "about": "These values are gathered from the members' own records, and the series may have further members that aren't given here. A pair of members is compared in the methods that have both. The methods disagree on it if two put it in opposite orders, each by more than any stated margin, and it's otherwise too close to tell if one is within that margin. Signs are counted likewise. A percentage is null where the mean size is within the margin. Agreement between methods doesn't show that they're right.", "quantities": [{"quantity": "the relaxation volume with the Fermi level tied to the conduction band's edge, in Å³", "methods_and_checks": ["Plane-wave PAW DFT, from supercells' stresses, with each method on its own lattice. Against measurements, and as a share of their mean size, HSE06 missed the volumes of 12 dopants in Si, Ge, GaAs and diamond by 20% on average, the pressure shifts of 16 levels in Si, Ge, GaAs and InP by 19%, and the traceless dipoles of 6 defects in Si and diamond by 26%, with every clear sign right. Most of those levels' shifts are largely the band's own. No other host was checked, and so no oxide or nitride."], "members": [{"member": "C on a site of O", "HSE06": 8.9, "DD-r²SCAN": 9.1, "r²SCAN": 9.0}, {"member": "F on a site of O", "HSE06": 8.6, "DD-r²SCAN": 8.6, "r²SCAN": 8.7}, {"member": "N on a site of O", "HSE06": 6.7, "DD-r²SCAN": 6.7, "r²SCAN": 6.6}], "agreement": {"margin": 0.7, "all methods": {"on_each_member's_sign": {"agree": 3, "disagree": 0}, "on_each_pair's_order": {"agree": 2, "disagree": 0, "too_close_to_tell": 1}}, "DD-r²SCAN against HSE06": {"on_each_member's_sign": {"agree": 3, "disagree": 0}, "on_each_pair's_order": {"agree": 2, "disagree": 0, "too_close_to_tell": 1}, "mean_difference": 0.0667, "mean_absolute_difference_as_percent_of_the_mean_size": 0.8, "mean_absolute_difference_in_changes_between_members_as_percent_of_their_mean_size": 9.1}, "r²SCAN against HSE06": {"on_each_member's_sign": {"agree": 3, "disagree": 0}, "on_each_pair's_order": {"agree": 2, "disagree": 0, "too_close_to_tell": 1}, "mean_difference": 0.0333, "mean_absolute_difference_as_percent_of_the_mean_size": 1.2, "mean_absolute_difference_in_changes_between_members_as_percent_of_their_mean_size": 9.1}}}]}